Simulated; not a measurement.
{"material": "Fm-3m ZrN(100) on Pna2₁ ZnSiN₂(010)", "family": "metals on semiconductors and insulators", "design": {"substrate": "ZnSiN2", "film": "ZrN", "fit": 1}, "method": "One abrupt interface between two stoichiometric slabs in vacuum, at 0 K, with the film strained to the substrate. Indices are on the axes of each space group's standard setting. Each crystal was relaxed beforehand in r²SCAN+rVV10 in VASP. The learned potential PET-MAD ranked its faces and endings, and with D3 chose the arrangement, and but for magnetic metals and some other magnets set the film's thinning and inner displacements and each slab's far face, which DFT holds as they are. r²SCAN+rVV10 in our DFT code (PAW, 480 eV, dipole correction) relaxed up to 6 Å on each side of the interface, and the same atoms of each slab alone, for up to three pairs of endings. The values are those of the pair with the highest work of separation less the cost of its two cuts, which is the potential's less what the bare slabs gain in DFT. Band edges are those of the unstrained bulk crystals in HSE06, plus any spin–orbit shift from r²SCAN in VASP, lined up by the atoms' potentials in each slab's middle, and followed to the interface along any field there.", "check_against_measurements": {"summary": "The barriers were compared with published measurements on 249 pairs, whatever face was measured and with a pair's two barriers related by its measured gap, and were 0.45 eV off for electrons and 0.53 for holes (root mean square), with the largest misses on wide gaps. Their differences between two substrates under one metal beat predicting none, though for electrons only narrowly without the gaps of over 5 eV, but those between two metals on one substrate didn't: they were 0.44 eV off against 0.38, though 70% of those measured at 0.2 eV or more had the right sign. The works were compared with those of 62 pairs, mostly from liquid drops on ceramics or glass and then raised by 28% (the median by which the solid metals' calculated surface energies exceed their liquids' measured surface tensions), and were 0.76 J/m² too high on average, most of all on nitrides, SiC and diamond, and their differences were worse than predicting none (1.04 against 0.54 J/m²). The dipole is unchecked. Where two metals' barriers were calculated to differ by 0.65 eV or more, the measured difference was typically a third of that, so a ranking of metals is the calculation's, and may not hold in real contacts. The 25 electron barriers that were calculated at 0.6 eV or less, with 1.5 eV or more for holes, were 0.5 eV too low on average. About a fifth of the library was added after this comparison: most of its magnets, ordered alloys and semimetals, every crystal of over 24 atoms, and those with Pr, Nd or a noble gas. Eleven electron barriers with those metals, seven of them Cr's, were then 0.77 eV off, or 0.43 without Cr on BN, which was 2.2 eV too low. Three more were stopped unfinished.", "properties": {"electron barrier": {"bar": "missed, with an error in a change of substrate of 0.63 eV, against a bar of 0.40 and 1.31 for predicting no change", "least_change_taken_as_resolved": "0.65 eV"}, "hole barrier": {"bar": "missed, with an error in a change of substrate of 0.80 eV, against a bar of 0.40 and 1.71 for predicting no change", "least_change_taken_as_resolved": "0.8 eV"}}, "failed": {"a barrier's change between two metals on one substrate": "an error of 0.44 eV, against a bar of 0.40 and 0.38 for predicting no change", "work of separation": "an error in a change of 1.04 J/m², against a bar of 0.45 and 0.54 for predicting no change"}}, "known_limit": "Against measurements of liquid metals on crystals with a gap, this method's works of separation did worse than predicting no change. They are those of ideal, clean faces, and can be many times the measured ones, above all on diamond, SiC and nitrides.", "warnings": ["Nothing tests how far the two crystals would react in time, or whether this interface could be grown. Other faces, endings or oxygen contents can give very different values."], "substrate": {"formula": "ZnSiN2", "space_group": "Pna2_1", "lattice_lengths_A": [5.229, 6.244, 5.019], "face": "(010)", "cells_in_the_ending": 1, "outer_planes_before_relaxing": "ZnSiN, N at 0.3 Å, ZnSiN at 1.7 Å, N at 1.9 Å", "on_the_relaxed_bare_face": "each element's outermost atom lies at a depth of 0.0 Å for N, 0.3 Å for Zn and 0.5 Å for Si", "hse06_gap_eV": 4.88, "r2scan_rvv10_gap_without_spin_orbit_coupling_eV": 3.86, "spin_orbit_coupling_included": true, "bare_ionisation_energy_eV": 7.28, "bare_electron_affinity_eV": 2.4}, "film": {"formula": "ZrN", "space_group": "Fm-3m", "lattice_lengths_A": [4.58, 4.58, 4.58], "face": "(100)", "cells_in_the_ending": 1, "outer_planes_before_relaxing": "ZrN, ZrN at 2.3 Å", "on_the_relaxed_bare_face": "each element's outermost atom lies at a depth of 0.0 Å for N and 0.1 Å for Zr", "note": "The lattice lengths are the unstrained crystal's, and the bare levels the strained film's.", "bare_work_function_eV": 2.13}, "fit": "5 cells of ZrN(100) on 2 of ZnSiN₂(010), with [031] along [101], in 52.5 Å² and 156 atoms; the film is strained by +2.1% and −2.0% in the plane and +0.2% along its normal", "values": {"electron_barrier_eV": 2.38, "hole_barrier_eV": 2.5, "work_of_separation_J_per_m2": 1.74, "shortest_distance_across_A": 1.84, "interface_dipole_eV": -2.66}, "standard_errors": {"work_of_separation_J_per_m2": 0.04, "electron_barrier_eV": 0.08, "hole_barrier_eV": 0.08, "interface_dipole_eV": 0.1}, "definitions": {"electron_barrier_eV": "The substrate's conduction edge less the Fermi level.", "hole_barrier_eV": "The Fermi level less the substrate's valence edge.", "work_of_separation_J_per_m2": "The energy to part the interface into two relaxed slabs, with the film still strained.", "shortest_distance_across_A": "The shortest distance between an atom of the substrate and one of the film.", "interface_dipole_eV": "How far joining raises the film's levels against the substrate's, from where a common vacuum level puts them.", "standard_errors": "Rough allowances for tied endings, a field in a slab, charge in r²SCAN's bands or a semimetal's gap on the k-mesh. They aren't statistical, and leave out the method's own error."}, "search": ["the learned potential PET-MAD, with D3's dispersion, relaxed 32 placings of 2 pairs of endings, and has a work of separation of 1.62 J/m² for this one", "ZnSiN₂ ends, before relaxing and in one cell of its face, in ZnSiN, N at 0.3 Å, ZnSiN at 1.7 Å, N at 1.9 Å", "ZrN ends, before relaxing and in one cell of its face, in ZrN, ZrN at 2.3 Å"], "other_endings": ["in the same DFT with ZnSiN₂ ending in another arrangement of the same planes, which ranks 0.02 J/m² behind: electron barrier 2.21 eV, hole barrier 2.67 eV, dipole −2.45 eV and work of separation 1.81 J/m², with a bare ionisation energy of 7.24 eV for ZnSiN₂ and N–Si nearest across (its joined cell's furthest atom, of N, moved 0.61 Å)", "another pair of endings ties with the first, in this ranking or in the potential's alone, so its values could have come first"], "bonding": "shortest distance across 1.84 Å (N–Si, the film's atom first); contacts within 1.17 times their covalent radii and 0.7 Å of both atoms' shortest: N–Si 1.9 per nm² at 1.84 Å, Zr–N 7.6 per nm² at 2.13–2.53 Å, Zr–Si 1.9 per nm² at 2.65 Å, Zr–Zn 3.8 per nm² at 2.69–2.82 Å", "structure": {"cell_A": [[5.019, 5.229, 0.0], [-5.019, 5.229, 0.0], [0.0, 0.0, 44.8]], "symbols": "N Si Zn N N Zn Si N N Si Zn N N Zn Si N N Si Zn N N Zn Si N N Si Zn N N Zn Si N N Si Zn N N Zn Si N N Si Zn N N Zn Si N N Si Zn N N Zn Si N N Si Zn N N Zn Si N N Si Zn N N Zn Si N N Si Zn N N Zn Si N N Si Zn N N Zn Si N N Si Zn N N Zn Si N Zr N Zr N Zr N Zr N Zr N Zr N Zr N Zr N Zr N Zr N Zr N Zr N Zr N Zr N Zr N Zr N Zr N Zr N Zr N Zr N Zr N Zr N Zr N Zr N Zr N Zr N Zr N Zr N Zr N Zr N", "substrate_atoms": 96, "positions_from_the_learned_potential_A": [[-2.0, 7.35, 6.79], [-2.59, 5.9, 7.3], [-0.12, 2.08, 7.08], [-4.22, 5.56, 7.19], [3.3, 4.92, 8.38], [2.5, 3.09, 8.47], [0.02, 10.07, 8.54], [0.48, 3.18, 8.72], [0.47, 0.56, 9.96], [-0.01, 7.47, 10.12], [-2.51, 5.68, 10.16], [-1.75, 7.56, 10.26], [0.77, 2.91, 11.51], [-0.0, 4.79, 11.68], [2.5, 2.99, 11.67], [2.99, 4.67, 11.84], [-2.03, 7.28, 13.07], [-2.51, 5.61, 13.23], [0.0, 2.18, 13.24], [-4.25, 5.52, 13.4], [3.28, 4.94, 14.63], [2.51, 3.05, 14.79], [-0.0, 10.08, 14.79], [0.48, 3.18, 14.96], [0.48, 0.56, 16.19], [-0.0, 7.46, 16.35], [-2.51, 5.67, 16.36], [-1.74, 7.55, 16.52], [0.77, 2.91, 17.75], [0.0, 4.79, 17.91], [2.51, 2.99, 17.92], [2.99, 4.67, 18.08], [-2.04, 7.29, 19.32], [-2.51, 5.61, 19.47], [0.01, 2.2, 19.49], [-4.25, 5.53, 19.63], [3.27, 4.93, 20.87], [2.52, 3.05, 21.06], [-0.02, 10.06, 20.99], [0.49, 3.21, 21.28], [0.45, 0.53, 22.38], [0.02, 7.52, 22.63], [-2.49, 5.68, 22.63], [-1.7, 7.54, 22.81], [0.8, 2.56, 24.08], [0.21, 4.56, 23.91], [2.49, 2.91, 24.19], [2.64, 4.62, 24.27], [-2.0, 2.12, 6.79], [2.42, 5.9, 7.3], [-0.12, 7.31, 7.08], [0.8, 5.56, 7.19], [-1.72, 4.92, 8.38], [-2.52, 3.09, 8.47], [0.02, 4.84, 8.54], [0.48, 8.41, 8.72], [0.47, 5.79, 9.96], [-0.01, 2.24, 10.12], [2.51, 5.68, 10.16], [-1.75, 2.33, 10.26], [0.77, 8.14, 11.51], [-0.0, 10.02, 11.68], [-2.51, 2.99, 11.67], [-2.03, 4.67, 11.84], [2.99, 7.28, 13.07], [2.51, 5.61, 13.23], [0.0, 7.41, 13.24], [0.77, 5.52, 13.4], [-1.74, 4.94, 14.63], [-2.51, 3.05, 14.79], [-0.0, 4.85, 14.79], [0.48, 8.41, 14.96], [0.48, 5.79, 16.19], [-0.0, 2.23, 16.35], [2.51, 5.67, 16.36], [-1.74, 2.32, 16.52], [0.77, 8.13, 17.75], [0.0, 10.02, 17.91], [-2.51, 2.99, 17.92], [-2.03, 4.67, 18.08], [2.99, 7.28, 19.31], [2.5, 5.61, 19.47], [-0.01, 7.4, 19.47], [0.77, 5.52, 19.63], [-1.74, 4.95, 20.88], [-2.51, 3.06, 21.0], [-0.01, 4.88, 21.03], [0.47, 8.4, 21.18], [0.51, 5.86, 22.4], [-0.02, 2.18, 22.6], [2.48, 5.72, 22.57], [-1.76, 2.34, 22.75], [0.74, 8.4, 23.98], [4.62, 4.86, 23.93], [-2.51, 3.21, 24.08], [-1.72, 4.77, 24.25], [-3.08, 4.6, 37.81], [-1.07, 5.64, 38.01], [0.94, 1.46, 35.63], [-3.08, 4.6, 35.66], [-3.08, 4.6, 33.35], [-0.07, 8.78, 33.35], [0.94, 1.46, 31.06], [-3.08, 4.6, 31.06], [-3.1, 4.61, 28.78], [0.95, 1.48, 28.68], [0.86, 1.56, 26.39], [-3.15, 4.57, 26.6], [-0.07, 3.55, 37.81], [1.94, 4.6, 38.01], [-1.07, 5.64, 35.63], [-0.07, 3.55, 35.66], [-0.07, 3.55, 33.35], [-2.07, 2.51, 33.35], [-1.07, 5.64, 31.06], [-0.07, 3.55, 31.06], [-0.05, 3.58, 28.79], [-1.1, 5.65, 28.69], [-1.2, 5.51, 26.26], [-0.07, 3.58, 26.58], [0.94, 6.69, 37.81], [-2.07, 2.5, 38.01], [-0.07, 8.78, 35.63], [0.94, 6.69, 35.66], [0.94, 6.69, 33.35], [-1.07, 5.64, 33.35], [-0.07, 8.78, 31.06], [0.94, 6.69, 31.06], [0.91, 6.66, 28.78], [-0.07, 8.75, 28.68], [0.06, 8.65, 26.38], [0.92, 6.62, 26.5], [3.95, 5.64, 37.81], [0.94, 1.46, 38.01], [-2.08, 2.5, 35.63], [3.95, 5.64, 35.66], [3.95, 5.64, 33.35], [1.94, 4.6, 33.35], [-2.07, 2.51, 31.06], [3.95, 5.64, 31.06], [3.98, 5.62, 28.78], [-2.08, 2.52, 28.8], [-2.03, 2.44, 26.62], [4.03, 5.69, 26.47], [-2.07, 7.73, 37.81], [-0.06, 8.78, 38.01], [1.94, 4.6, 35.63], [-2.07, 7.73, 35.66], [-2.07, 7.73, 33.35], [0.94, 1.46, 33.35], [1.94, 4.6, 31.06], [-2.07, 7.73, 31.06], [-2.07, 7.73, 28.8], [1.96, 4.59, 28.73], [1.99, 4.73, 26.42], [-2.06, 7.64, 25.89]], "relaxed_positions_A": [[-2.0, 7.35, 6.79], [-2.59, 5.9, 7.3], [-0.12, 2.08, 7.08], [-4.22, 5.56, 7.19], [3.3, 4.92, 8.38], [2.5, 3.09, 8.47], [0.02, 10.07, 8.54], [0.48, 3.18, 8.72], [0.47, 0.56, 9.96], [-0.01, 7.47, 10.12], [-2.51, 5.68, 10.16], [-1.75, 7.56, 10.26], [0.77, 2.91, 11.51], [-0.0, 4.79, 11.68], [2.5, 2.99, 11.67], [2.99, 4.67, 11.84], [-2.03, 7.28, 13.07], [-2.51, 5.61, 13.23], [0.0, 2.18, 13.24], [-4.25, 5.52, 13.4], [3.28, 4.94, 14.63], [2.51, 3.05, 14.79], [-0.0, 10.08, 14.79], [0.48, 3.18, 14.96], [0.48, 0.56, 16.19], [-0.0, 7.46, 16.35], [-2.51, 5.67, 16.36], [-1.74, 7.55, 16.52], [0.77, 2.91, 17.75], [0.0, 4.79, 17.91], [2.51, 2.99, 17.92], [2.99, 4.67, 18.08], [-2.03, 7.29, 19.33], [-2.51, 5.62, 19.47], [0.02, 2.2, 19.5], [-4.25, 5.53, 19.6], [3.28, 4.94, 20.88], [2.54, 3.06, 21.09], [0.0, 10.05, 20.97], [0.52, 3.21, 21.28], [0.54, 0.54, 22.31], [0.04, 7.53, 22.66], [-2.42, 5.71, 22.62], [-1.69, 7.61, 22.9], [0.76, 2.48, 24.12], [0.24, 4.64, 23.95], [2.42, 2.95, 24.26], [2.3, 4.67, 24.38], [-2.0, 2.12, 6.79], [2.42, 5.9, 7.3], [-0.12, 7.31, 7.08], [0.8, 5.56, 7.19], [-1.72, 4.92, 8.38], [-2.52, 3.09, 8.47], [0.02, 4.84, 8.54], [0.48, 8.41, 8.72], [0.47, 5.79, 9.96], [-0.01, 2.24, 10.12], [2.51, 5.68, 10.16], [-1.75, 2.33, 10.26], [0.77, 8.14, 11.51], [-0.0, 10.02, 11.68], [-2.51, 2.99, 11.67], [-2.03, 4.67, 11.84], [2.99, 7.28, 13.07], [2.51, 5.61, 13.23], [0.0, 7.41, 13.24], [0.77, 5.52, 13.4], [-1.74, 4.94, 14.63], [-2.51, 3.05, 14.79], [-0.0, 4.85, 14.79], [0.48, 8.41, 14.96], [0.48, 5.79, 16.19], [-0.0, 2.23, 16.35], [2.51, 5.67, 16.36], [-1.74, 2.32, 16.52], [0.77, 8.13, 17.75], [0.0, 10.02, 17.91], [-2.51, 2.99, 17.92], [-2.03, 4.67, 18.08], [3.0, 7.28, 19.31], [2.51, 5.61, 19.48], [0.0, 7.4, 19.48], [0.78, 5.51, 19.62], [-1.73, 4.95, 20.87], [-2.5, 3.06, 21.03], [0.01, 4.88, 21.03], [0.47, 8.4, 21.19], [0.5, 5.87, 22.37], [0.0, 2.16, 22.6], [2.53, 5.69, 22.66], [-1.72, 2.32, 22.72], [0.83, 8.28, 24.02], [5.17, 4.95, 24.04], [-2.39, 3.1, 24.16], [-1.73, 4.78, 24.26], [-3.24, 4.61, 37.91], [-1.23, 5.66, 38.11], [0.78, 1.47, 35.72], [-3.24, 4.61, 35.76], [-3.24, 4.61, 33.45], [-0.23, 8.8, 33.45], [0.78, 1.48, 31.15], [-3.24, 4.61, 31.15], [-3.25, 4.64, 28.85], [0.79, 1.49, 28.77], [0.64, 1.49, 26.18], [-3.25, 4.6, 26.68], [-0.23, 3.57, 37.91], [1.78, 4.61, 38.11], [-1.23, 5.66, 35.72], [-0.23, 3.57, 35.76], [-0.23, 3.57, 33.45], [-2.23, 2.52, 33.45], [-1.23, 5.66, 31.15], [-0.23, 3.57, 31.15], [-0.21, 3.58, 28.86], [-1.25, 5.66, 28.78], [-1.32, 5.5, 26.23], [-0.22, 3.56, 26.68], [0.78, 6.7, 37.91], [-2.23, 2.52, 38.11], [-0.23, 8.8, 35.72], [0.78, 6.7, 35.76], [0.78, 6.7, 33.45], [-1.23, 5.66, 33.45], [-0.23, 8.8, 31.15], [0.78, 6.7, 31.15], [0.73, 6.69, 28.87], [-0.24, 8.77, 28.74], [-0.09, 8.78, 26.32], [0.76, 6.65, 26.62], [3.79, 5.66, 37.91], [0.78, 1.48, 38.11], [-2.24, 2.52, 35.72], [3.79, 5.66, 35.76], [3.79, 5.66, 33.45], [1.78, 4.61, 33.45], [-2.23, 2.52, 31.15], [3.79, 5.66, 31.15], [3.83, 5.63, 28.87], [-2.24, 2.53, 28.9], [-2.22, 2.44, 26.72], [3.77, 5.71, 26.7], [-2.23, 7.75, 37.91], [-0.22, 8.8, 38.11], [1.78, 4.61, 35.72], [-2.23, 7.75, 35.76], [-2.23, 7.75, 33.45], [0.78, 1.48, 33.45], [1.78, 4.61, 31.15], [-2.23, 7.75, 31.15], [-2.24, 7.72, 28.91], [1.79, 4.61, 28.81], [1.8, 4.75, 26.45], [-2.18, 7.67, 25.98]], "largest_force_eV_per_A": 0.077}, "run_times": ["structure search with the learned potential PET-MAD and D3 (156 atoms): 870 s on 16 vCPUs (AMD EPYC).", "r²SCAN+rVV10 potentials and edges of a bulk crystal in our DFT code (16 atoms): 5 s on 16 vCPUs (AMD EPYC).", "HSE06 band edges of a bulk crystal in our DFT code (16 atoms): 12 s on 16 vCPUs (Intel Xeon).", "r²SCAN+rVV10 relaxation of a slab in our DFT code, 5 runs (60 to 156 atoms): 54 to 554 s each on 16 vCPUs (Intel Xeon).", "r²SCAN+rVV10 single point of a slab in our DFT code, 2 runs (156 atoms): 189 to 285 s each on 60 vCPUs (AMD EPYC, Intel Xeon).", "r²SCAN+rVV10 single point of a slab in our DFT code, 3 runs (60 to 96 atoms): 83 to 178 s each on 16 vCPUs (Intel Xeon)."]}